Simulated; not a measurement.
{"formula": "Ti2NbIn", "space_group": "Cmcm", "property": "Bader charges", "method": {"name": "r²SCAN, with Bader's analysis of the density", "program": "our DFT code", "known_error": "In our tests on over 100 crystals, our DFT code's and VASP's mean charges of an element differed by 0.01 e in the median, and by about 0.3 e at most, in perchlorates, where our DFT code's match a calculation with all the electrons."}, "notes": ["A Bader charge is not an oxidation state: in a salt it's usually smaller, and in an alloy it also counts how the atoms share the space.", "Our own script averages the atoms' charges, and gives any maximum of the density on a bond between two like atoms of a non-metal or metalloid to those atoms.", "Electrons between the atoms, as in an electride, count as an atom's unless the density has a maximum there."], "values": {"mean_charges_e": {"Ti": 0.9, "Nb": -0.53, "In": -1.26}, "mean_basin_volumes_Å3": {"Ti": 12.8, "Nb": 21.9, "In": 24.9}}, "structure": {"cell": {"a": 6.246, "b": 9.726, "c": 4.766}, "sites": [["Ti", "8g", 0.2508, 0.0987, 0.25], ["Nb", "4c", 0, 0.8672, 0.25], ["In", "4c", 0, 0.3425, 0.25]], "relaxed_in": "r²SCAN", "starting_structure": "a guess, made by putting other elements into another crystal's structure, and relaxing or resizing it with learned potentials"}, "ground_state": {"method": "r²SCAN", "program": "our DFT code", "energy_above_hull_meV_per_atom": 0, "magnetic_order": "none"}, "run_times": {"this_property": ["Our DFT code, r²SCAN single point with Bader charges (8 atoms, 672 k-points): 41 s on 4 vCPUs (Intel Xeon)."]}}